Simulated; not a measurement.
{"reaction": "InF3 + SiH2Cl2 → InClF2 + SiH2ClF", "what": "Exchange of ligands in the gas: F on In changes places with Cl on the Si of SiH2Cl2.", "about": "One reaction of two uncharged molecules in the gas. The first is a precursor for atomic layer or chemical vapour deposition, a fragment of one or the product of its earlier exchanges, and the other a co-reactant, etchant, by-product or radical that it may meet. Such reactions run where doses overlap, and are only analogues of those on a surface. The reaction was listed by rule, so the same pair may react faster in another way, and its molecules may never have been made. Each is taken as a monomer, though some, such as BH3 and many of Al's, dimerise. Formulas show which atoms are joined, and no multiple bonds.", "method": {"program": "PySCF 2.15.1, in Gaussian basis sets with density fitting. Elements beyond Kr have scalar-relativistic core potentials, and lighter ones no relativity.", "search": "The learned potential OrbMol-v2 searched each molecule's shapes, conformers and spins. It sought the path from random guesses with the bonds half made, and by drawing the free molecules together, and followed each saddle down on both sides. Isomers of one complex are taken to interconvert freely.", "structures": "The lowest few forms of each molecule and the lowest path's saddles were relaxed in ωB97X-D3(BJ), in def2-TZVP with def2-SVP on C and H. So were that path's intermediates, and the reactants' complex and the deepest one where the potential binds them by over 34 kJ/mol, in one whole spin. That functional also gave the harmonic vibrations (by finite differences), the dipoles, the Mayer bond orders and the Hirshfeld charges, whose free atoms are spherical, spin-restricted Hartree–Fock ones.", "energies": "Single points on those structures in def2-TZVPD, with no counterpoise correction. ωB97M-V is the main method, and each molecule has the spin that is lowest in it. Open shells are unrestricted, and so is a singlet saddle, pair's complex or molecule with a partly filled d shell, where ωB97X-D3(BJ) finds that lower. Those states were tested for stability only in that functional, from which the others start. The d⁰ molecules of Cr, Ru and Os were tested too, unless a doubt says otherwise, but are taken as open shells only where all four functionals prefer that by 8 kJ/mol or more, since exact exchange favours it. Other singlet molecules are restricted and untested. r²SCAN has no exact exchange, and usually puts barriers too low. Spin–orbit coupling is left out, but for the levels of free O, OH and halogen atoms, which are from separate first-order PBE0 runs in our DFT code.", "CCSD(T)": "On restricted Hartree–Fock orbitals with a frozen core, in def2-TZVPP, plus MP2's change on going to def2-QZVPP. It isn't extrapolated to a complete basis. Transition metals' outer s and p shells, and the d shells of Ga to Br and In to I, are correlated in these valence bases with no counterpoise correction, which overbinds their saddles and complexes (by up to 26 kJ/mol, or 39%, in a few tests in MP2).", "thermal_terms": "Ideal gases at 1 bar, of rigid rotors with unscaled harmonic vibrations, each in one conformer. The entropy of modes under about 100 cm⁻¹ is damped by Grimme's formula. All the methods share these terms.", "rates": "Transition-state theory from the free reactants over each saddle, with Eckart's tunnelling. That is in series with their meeting, as hard spheres 5 Å across, and with the products' parting, by detailed balance with such a meeting (or for a single product, with its falling apart at kT/h). They're forward rates, in the limit of high pressure, with any complex in a steady state. An error of 10 kJ/mol changes one eightfold at 300 °C. The shared entropies' error can be tenfold too, and isn't in the spread."}, "known_errors": ["Against measurements on small molecules, ωB97M-V missed three of our five marks. Its reaction enthalpies are off by 7 kJ/mol on average (8%) in 27 cases with no transition metal, which passed, and by 20 (24%) in 14 with one, which missed. Its 16 rates of abstraction are off threefold on average, which passed. Its 12 other rates are off twentyfold, and their changes between like cases by 106%, which missed. The worst are its only two of transition metals: Ti(NMe2)4 with NH3 is ten million times too slow, for no known reason, and Fe(CO)4 with H2, which changes spin, 20,000 times too fast. Its 20 activation energies are off by 7 kJ/mol (42%), which missed. In that order CCSD(T), which lacks that Ti case, is off by 6%, 16%, elevenfold, eightfold and 21%. Four more cases have no calculated rate. Nearly all the rates are of silanes and germanes, and none is of Mo, W, Ru, Rh or Ir, nor of an exchange between centres, a silylation, an addition to an oxo or a transfer of O.", "In 47 random cases with a rate, most of them small, a separate search from other random starts gave one over ten times higher in 1 (2%), by 300,000 times, and over ten times lower in 2.", "DFT refines only the potential's lowest saddle for a stage, unless that fails. "], "molecules": {"InF3": {"spin": "singlet", "reacting_bonds": ["In–F 1.92 Å, order 0.91"], "charges_e": ["In +0.99"], "dipole_D": 0.01, "symmetry_number": 6}, "SiH2Cl2": {"spin": "singlet", "reacting_bonds": ["Si–Cl 2.04 Å, order 1.18"], "charges_e": ["Si +0.35"], "dipole_D": 1.23, "symmetry_number": 2}, "InClF2": {"spin": "singlet", "reacting_bonds": ["In–Cl 2.27 Å, order 1.09"], "charges_e": ["In +0.87"], "dipole_D": 1.14, "symmetry_number": 2}, "SiH2ClF": {"spin": "singlet", "reacting_bonds": ["Si–F 1.59 Å, order 1.11"], "charges_e": ["Si +0.44"], "dipole_D": 1.38, "symmetry_number": 1}}, "reaction_enthalpy_at_298_K_kJ_mol": {"ωB97M-V": -105.3, "PW6B95-D3(BJ)": -106.2, "PBE0-D3(BJ)": -102.4, "r²SCAN-D4": -103.9, "CCSD(T)": -109.2, "range": "6.8 kJ/mol, 6% of their mean size", "signs": "agree"}, "of_which_zero_point_kJ_mol": 1.5, "reaction_entropy_at_298_K_J_mol_K": 12.0, "ωB97M-V_reaction_free_energy_at_1_bar_kJ_mol": {"100 °C": -109.7, "200 °C": -110.7, "300 °C": -111.8, "400 °C": -112.7}, "paths": [{"whole_spin": "singlet", "tries": 192, "path": "The lowest that one search found. A lower one may exist.", "another_search": "Those tries were in two searches, and the other's path is 0.5 powers of ten slower at 300 °C in ωB97M-V.", "stages": [{"no_barrier": "On the potential the free reactants can fall together into the products' complex with no barrier. ωB97X-D3(BJ) single points at 20 places on that approach, from +0 to -162 kJ/mol over those molecules in their lowest spins, show none over 4 kJ/mol, though one between two of them wouldn't show, and that functional and basis tend to bind more than ωB97M-V does."}], "lowest_complexes_found": [{"what": "the products' complex", "enthalpy_over_the_free_reactants_at_298_K_kJ_mol": {"ωB97M-V": -171.1, "PW6B95-D3(BJ)": -170.4, "PBE0-D3(BJ)": -163.6, "r²SCAN-D4": -168.6, "range": "7.5 kJ/mol, 4% of their mean size", "signs": "agree"}, "entropy_at_298_K_J_mol_K": -151.5, "parting": ["In–F 4.68 Å, order 0.00", "Si–Cl 4.94 Å, order 0.00"], "forming": ["In–Cl 2.27 Å, order 1.08", "Si–F 1.62 Å, order 1.06"], "other_bonds_between_the_two": ["In–Cl 2.48 Å, order 0.50", "F–Si 1.99 Å, order 0.45"], "charge_on_the_first_reactants_atoms_e": -0.06}, {"what": "the reactants' complex", "enthalpy_over_the_free_reactants_at_298_K_kJ_mol": {"ωB97M-V": -60.6, "PW6B95-D3(BJ)": -58.4, "PBE0-D3(BJ)": -56.8, "r²SCAN-D4": -60.5, "range": "3.8 kJ/mol, 6% of their mean size", "signs": "agree"}, "entropy_at_298_K_J_mol_K": -147.9, "parting": ["In–F 1.98 Å, order 0.65", "Si–Cl 2.15 Å, order 0.88"], "forming": ["In–Cl 2.56 Å, order 0.39", "Si–F 2.42 Å, order 0.17"], "charge_on_the_first_reactants_atoms_e": -0.16}]}], "rates": {"no_saddle": "The methods enter only by the reaction's free energy, so their agreement says nothing of the rate's error.", "°C": [100, 200, 300, 400], "log10_rate_constant_cm3_per_molecule_and_s": {"hard spheres": [-9.6, -9.5, -9.5, -9.4]}, "ωB97M-V_log10_chance_per_collision": [0.0, 0.0, 0.0, 0.0], "ωB97M-V_limited_at_300_°C_by": "the reactants' meeting, so this is only a ceiling, and the need to line up can make the real rate far lower"}, "run_times": ["search over shapes, conformers and spins, with the learned potential OrbMol-v2, 4 runs (4 to 5 atoms): 11 to 23 s each on 4 vCPUs (AMD EPYC, Intel Xeon).", "ωB97X-D3(BJ) relaxations and vibrations, and single points in four functionals, in PySCF, 4 runs (4 to 5 atoms): 51 to 86 s each on 4 vCPUs (AMD EPYC).", "search for a reaction's path, with the learned potential OrbMol-v2, 2 runs (9 atoms): 112 to 268 s each on 16 vCPUs (AMD EPYC, Intel Xeon).", "ωB97X-D3(BJ) saddle search and vibrations, and single points in four functionals, in PySCF (9 atoms): 1,948 s on 8 vCPUs (Intel Xeon).", "ωB97X-D3(BJ) relaxation of a complex, its vibrations, and single points in four functionals, in PySCF, 4 runs (9 atoms): 526 to 826 s each on 8 vCPUs (AMD EPYC).", "CCSD(T) in a triple-zeta basis, and MP2 in that and a quadruple-zeta one, in PySCF (9 atoms): 1,328 s on 16 vCPUs (Intel Xeon).", "ωB97X-D3(BJ) single points along a path, in PySCF (9 atoms): 181 s on 8 vCPUs (AMD EPYC).", "CCSD(T) in a triple-zeta basis, and MP2 in that and a quadruple-zeta one, in PySCF, 3 runs (4 to 5 atoms): 50 to 72 s each on 4 vCPUs (AMD EPYC).", "CCSD(T) in a triple-zeta basis, and MP2 in that and a quadruple-zeta one, in PySCF (4 atoms): 62 s on 8 vCPUs (AMD EPYC)."]}